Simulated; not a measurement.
{"formula": "ZrS2", "space_group": "P-3m1", "property": "orbital make-up of the electronic states", "method": {"name": "r²SCAN+rVV10, with Löwdin's projections of the states", "program": "our DFT code", "known_error": "In our tests on 61 crystals, our DFT code and VASP agreed within 0.05 eV on a centre and 1 point on a share nine times in ten, but another choice of orbitals often changes a share by 10 to 60% of itself, and typically moves a centre by 0.1 eV, or by 0.3 for an early metal's d and 0.7 for a metal's p."}, "notes": ["Our DFT code projects the states on free atoms' orbitals, made orthogonal by Löwdin's method, and our own script averages over energy, so counts and shares are approximate.", "A shell's centre is the mean energy of the middle 80% of its filled states, over all its element's atoms, and its marks are the means around their 10% and 90% points. Its count includes its share of the bonds, so a formally empty shell has one too.", "Energies are from the valence-band top, and states are counted down to −17 eV. A shell may have gaps between its marks, so its centre is a mean and needn't be a level. Weight in a distant band can pull a mark far out, and the centre too.", "The shares of the highest filled and the lowest empty state are means over any states that are degenerate with them. Those within 0.3 eV can differ, since a flatter band nearby can outweigh that state.", "The rest of the states lies in shells that aren't named, such as most elements' outer s, or in no orbital, as between the atoms. Most metals' empty p shells aren't projected on, so their neighbours' counts and shares take in part of that weight.", "The remaining notes are on the crystal's structure and ground state.", "A crystal with this formula and space group has been made, but this one began from another, predicted structure, and needn't have the same arrangement of atoms.", "The gap in r²SCAN+rVV10 is typically 20 to 30% too narrow, by our tests."], "structure": {"cell": {"a": 3.674, "c": 5.862}, "sites": [["Zr", "1a", 0, 0, 0], ["S", "2d", "1/3", "2/3", 0.2461]], "relaxed_in": "r²SCAN+rVV10", "starting_structure": "a guess, made by putting other elements into another crystal's structure, and relaxing or resizing it with learned potentials"}, "values": {"filled_shells": {"Zr 4d": {"electrons_per_atom": 2.6, "centre_eV": null, "lower_mark_eV": null, "upper_mark_eV": -1.7}, "S 3p": {"electrons_per_atom": 4.6, "centre_eV": -2.39, "lower_mark_eV": -3.9, "upper_mark_eV": -0.9}}, "shares_within_0.3_eV_of_the_valence_band_top_percent": {"S 3p": 96, "Zr 4d": 2, "the rest": 2}, "shares_within_0.3_eV_of_the_conduction_band_bottom_percent": {"Zr 4d": 74, "S 3p": 19, "the rest": 7}, "shares_of_the_highest_filled_state_percent": {"S 3p": 97, "the rest": 2}, "shares_of_the_lowest_empty_state_percent": {"Zr 4d": 77, "S 3p": 17, "the rest": 6}}, "ground_state": {"method": "r²SCAN+rVV10", "program": "our DFT code", "energy_above_hull_meV_per_atom": 0, "magnetic_order": "none"}, "notes_on_the_results": {"notes": ["Part of Zr 4d lies far down, among the s bands, which pull its lower mark down to −10.1 eV, and can pull its centre too, which comes out at −3.46 eV, so neither is given as a value.", "The remaining notes are on the crystal's structure and ground state.", "The crystal's relaxation began in space group P-3m1 with 9 atoms in the primitive cell, and ended within 0.03 Å of a smaller cell in that group."]}, "run_times": {"this_property": ["Our DFT code, r²SCAN+rVV10 single point with density of states (3 atoms, 320 k-points, 2,890-point k-mesh for the density of states): 9 s on 4 vCPUs (AMD EPYC)."]}}